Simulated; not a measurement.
{"formula": "Ta6InSb", "space_group": "Pm-3", "property": "plasma frequency and Fermi velocity", "method": {"name": "r²SCAN", "program": "The DFT code and BoltzTraP2 26.3.1", "known_error": "In our tests on 28 metals, its plasma frequencies missed the measured ones by 13% in the median and were mostly too high, most of all in the magnets Fe and FeSn, at 1.7 and 2.6 times the measured."}, "notes": ["BoltzTraP2 interpolated the bands from 88 irreducible k-points. The sums over the Fermi surface are at 300 K, without spin–orbit coupling. The plasma frequency is Drude's, unscreened. All electrons are taken to have one mean free path λ, which isn't calculated. Correlations that make electrons heavier are left out."], "structure": {"cell": {"a": 5.288}, "sites": [["Ta", "6f", 0.2516, 0, 0.5], ["In", "1a", 0, 0, 0], ["Sb", "1b", 0.5, 0.5, 0.5]], "relaxed_in": "r²SCAN", "starting_structure": "a guess, made by putting other elements into a structure that a learned potential had relaxed, and scaling its cell"}, "values": {"plasma_frequency_eV": 3.65, "rms_fermi_velocity_1e5_m_per_s": 2.59, "resistivity_times_mean_free_path_1e-16_ohm_m2": 11.5}, "ground_state": {"method": "r²SCAN", "program": "dft", "energy_above_hull_meV_per_atom": 66, "magnetic_order": "none"}, "notes_on_the_results": {"notes": ["On their own k-mesh, these sums have 1.41 states per eV and atom at the Fermi level."]}, "run_times": {"this_property": ["r²SCAN single point with band energies, 2 runs (8 atoms, 432 k-points): 10 s (bands at 38 k-points) and 12 s (bands at 88 k-points) on 4 vCPUs (AMD EPYC).", "r²SCAN single point with band energies (8 atoms, 432 k-points, bands at 320 k-points): 15 s on 16 vCPUs (AMD EPYC).", "BoltzTraP2, band interpolation and Boltzmann transport, 2 runs (8 atoms, 8 bands): 3 s (38 irreducible k-points) and 3 s (88 irreducible k-points) on 4 vCPUs (AMD EPYC).", "Together these used 5.9 vCPU-minutes."]}}